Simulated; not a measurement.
{"series": "Single impacts of H on a monolayer of MoS₂, along the normal, aimed at point 1 of an evenly scattered sequence", "what_changes": "the impact's energy", "about": "These values are gathered from the members' own records, and the series may have further members that aren't given here. A pair of members is compared in the methods that have both. The methods disagree on it if two put it in opposite orders, each by more than any stated margin, and it's otherwise too close to tell if one is within that margin. Signs are counted likewise. A percentage is null where the mean size is within the margin. Agreement between methods doesn't show that they're right.", "quantities": [{"quantity": "the share of its energy that the projectile takes away, in %", "methods_and_checks": ["Each value is from one trajectory of a neutral atom into a slab at rest, by Born–Oppenheimer dynamics in VASP in the functional that is named. It hasn't been checked against measurements. The periodic cells are small, which can change what leaves and the damage. Such cells were tested against much larger ones with Ar, on a learned potential. Where either cell lost an atom off its top, both lost as many in about 70%. The counts of broken bonds differed by 28% of their mean. Bonds are judged by distance."], "members": [{"member": "5 eV", "note": "In r²SCAN: The H goes right through the slab, and keeps 4.83 eV (96.6% of its energy). Nothing else leaves within 95 fs. No bond is left broken or new. Its own record lists a doubt.", "r²SCAN": 96.6}, {"member": "25 eV", "note": "In r²SCAN: The H goes right through the slab, and keeps 24.94 eV (99.7% of its energy). Nothing else leaves within 76 fs. No bond is left broken or new. Its own record lists a doubt.", "r²SCAN": 99.7, "PBEsol": 100.0, "RPBE": 99.7}]}, {"quantity": "the greatest kinetic energy of any of the slab's atoms, in eV", "methods_and_checks": ["Each value is from one trajectory of a neutral atom into a slab at rest, by Born–Oppenheimer dynamics in VASP in the functional that is named. It hasn't been checked against measurements."], "members": [{"member": "5 eV", "note": "Its own record lists a doubt.", "r²SCAN": 0.03}, {"member": "25 eV", "note": "Its own record lists a doubt.", "r²SCAN": 0.01, "PBEsol": 0.01, "RPBE": 0.01}]}, {"quantity": "the potential energy at the step with the greatest force on the projectile, in eV", "methods_and_checks": ["Single points in VASP on structures from one r²SCAN trajectory for each member, counted from the slab at rest and the projectile far away. All the methods share those structures, and what an impact leaves is partly chance, so their agreement doesn't make a jump between members a trend. No such energy has been checked against a measurement."], "members": [{"member": "5 eV", "note": "Its own record lists a doubt.", "r²SCAN": 0.43, "r²SCAN+rVV10": 0.39, "PBEsol": 0.17, "RPBE": 0.63, "HSE06": 0.51}, {"member": "25 eV", "note": "Its own record lists a doubt.", "r²SCAN": 0.53, "r²SCAN+rVV10": 0.49, "PBEsol": 0.33, "RPBE": 0.78}], "agreement": {"margin": 0.2, "all methods": {"on_each_member's_sign": {"agree": 1, "disagree": 0, "too_close_to_tell": 1}, "on_each_pair's_order": {"agree": 0, "disagree": 0, "too_close_to_tell": 1}}, "r²SCAN+rVV10 against r²SCAN": {"on_each_member's_sign": {"agree": 2, "disagree": 0}, "on_each_pair's_order": {"agree": 0, "disagree": 0, "too_close_to_tell": 1}, "mean_difference": -0.04, "mean_absolute_difference_as_percent_of_the_mean_size": 8.3, "mean_absolute_difference_in_changes_between_members_as_percent_of_their_mean_size": null}, "PBEsol against r²SCAN": {"on_each_member's_sign": {"agree": 1, "disagree": 0, "too_close_to_tell": 1}, "on_each_pair's_order": {"agree": 0, "disagree": 0, "too_close_to_tell": 1}, "mean_difference": -0.23, "mean_absolute_difference_as_percent_of_the_mean_size": 47.9, "mean_absolute_difference_in_changes_between_members_as_percent_of_their_mean_size": null}, "RPBE against r²SCAN": {"on_each_member's_sign": {"agree": 2, "disagree": 0}, "on_each_pair's_order": {"agree": 0, "disagree": 0, "too_close_to_tell": 1}, "mean_difference": 0.225, "mean_absolute_difference_as_percent_of_the_mean_size": 46.9, "mean_absolute_difference_in_changes_between_members_as_percent_of_their_mean_size": null}}}]}